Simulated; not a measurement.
{"formula": "BaIrH5", "space_group": "Pna2_1", "property": "effective masses", "method": {"name": "r²SCAN without spin–orbit coupling or phonons, as the bare bands' conductivity masses, averaged over each edge's carriers at 300 K", "program": "The DFT code and BoltzTraP2 26.3.1"}, "notes": ["A carrier's mass is the harmonic mean over directions.", "The distance to the next band is the least at one k-point, among the states within 0.1 eV of the edge.", "Spin–orbit coupling on its heavy atoms can change the masses markedly.", "Coordinates of k are in the reciprocal axes of the conventional cell.", "The remaining notes are on the crystal's structure and ground state.", "The gap in r²SCAN is typically 20 to 30% too narrow, by our tests.", "With spin–orbit coupling a gap in r²SCAN is usually too narrow, so it needn't be nearer the real one than the gap without."], "caution": "Some of these results are doubtful; see the notes after them.", "structure": {"cell": {"a": 9.578, "b": 6.847, "c": 4.934}, "sites": [["Ba", "4a", 0.1869, 0.1466, 0], ["Ir", "4a", 0.0433, 0.6474, 0.0088], ["H", "4a", 0.0208, 0.5554, 0.3375], ["H", "4a", 0.0783, 0.7885, 0.7541], ["H", "4a", 0.089, 0.8206, 0.2156], ["H", "4a", 0.1167, 0.2664, 0.5058], ["H", "4a", 0.2051, 0.551, 0.0027]], "relaxed_in": "r²SCAN", "starting_structure": "a guess, made by putting other elements into another crystal's structure, and relaxing or resizing it with learned potentials"}, "values": {"electron_mass_mₑ": 1.1, "electron_masses_by_direction_mₑ": {"along c": 0.58, "along b": 1.4, "along a": 4.5}, "electron_density_of_states_mass_mₑ": 2.4, "effective_density_of_conduction_states_at_300_K_per_cm3": 9.1e+19, "conduction_bottom_at": "near k = (0, 0, 0.36)", "distance_to_the_next_conduction_band_eV": 0.01, "hole_mass_mₑ": 5.3, "hole_masses_by_direction_mₑ": {"along c": 2.0, "along a": 25, "along b": 39}, "hole_density_of_states_mass_mₑ": 6.6, "effective_density_of_valence_states_at_300_K_per_cm3": 4.2e+20, "valence_top_at": "Γ", "distance_to_the_next_valence_band_eV": 0.0}, "ground_state": {"method": "r²SCAN", "program": "dft", "energy_above_hull_meV_per_atom": 0, "magnetic_order": "none"}, "notes_on_the_results": {"notes": ["With spin–orbit coupling the valence top is at a point near k = (0.17, 0, 0), so the holes' masses may differ from these."], "on_the_method": {"known_error": "We have no test on bands as narrow as its holes', whose masses depend strongly on the functional, and whose real carriers often hop as small polarons."}}, "run_times": {"this_property": ["r²SCAN single point with band energies, 6 runs (28 atoms, 36 k-points): from 19 s (bands at 40 k-points) to 51 s (bands at 320 k-points) on 16 vCPUs (Intel Xeon), summing to 3.0 min.", "r²SCAN single point with band energies (28 atoms, 36 k-points, bands at 1 k-point): 26 s on 4 vCPUs (Intel Xeon).", "BoltzTraP2, band interpolation and Boltzmann transport (28 atoms, 12 bands, 612 irreducible k-points): 29 s on 4 vCPUs (AMD EPYC).", "Together these used 52 vCPU-minutes."]}}